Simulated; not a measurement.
{"series": "Diffusion of W in place of Si, with one Si vacancy, along grain boundaries of MoSi2 (C11b)", "what_changes": "the boundary", "about": "These values are gathered from the members' own records, and the series may have further members that aren't given here. A pair of members is compared in the methods that have both. The methods disagree on it if two put it in opposite orders, each by more than any stated margin, and it's otherwise too close to tell if one is within that margin. Signs are counted likewise. A percentage is null where the mean size is within the margin. Agreement between methods doesn't show that they're right.", "quantities": [{"quantity": "migration barrier in the easiest direction, in eV", "methods_and_checks": ["r²SCAN forms and saddles in the DFT code, from a learned potential's search, with the other methods as single points on those structures, scaled to their own lattices. They're at 0 K, with one defect in a small periodic cell. Each migration barrier counts from the lowest state in its own cell, so a boundary that binds the mover can have a higher one than the crystal and still carry more. A migration barrier leaves out the cost of forming the defect. Antisites weren't sought beside a guest, while one of the host's own defects stands for any small group that was found with that atom less or more. Too few measurements could be compared to pass or fail our migration barriers in conducting compounds. The mean error of r²SCAN was 1.56 eV for 3 loosely measured activation energies of guests in films of TiN (205% of their size, with all of ours too high). Such measurements disagree widely, and a film may have open gaps between its grains."], "members": [{"member": "(211) twin boundary", "r²SCAN": 3.09, "PBEsol": 3.05, "RPBE": 2.77}, {"member": "(112)[1-10] symmetric tilt boundary", "note": "For W in place of Si, with one Si vacancy, at the boundary: its highest hop along [1-10] moves 4 atoms at once, by 7.2 Å in all, in a cell only 9.1 Å wide, so its barrier may depend on that width.", "r²SCAN": 2.8, "PBEsol": 2.89, "RPBE": 2.65}, {"member": "(114)[1-10] symmetric tilt boundary", "r²SCAN": 2.2, "PBEsol": 2.08, "RPBE": 1.97}], "agreement": {"margin": 0.05, "all methods": {"on_each_member's_sign": {"agree": 3, "disagree": 0}, "on_each_pair's_order": {"agree": 3, "disagree": 0}}, "PBEsol against r²SCAN": {"on_each_member's_sign": {"agree": 3, "disagree": 0}, "on_each_pair's_order": {"agree": 3, "disagree": 0}, "mean_difference": -0.0233, "mean_absolute_difference_as_percent_of_the_mean_size": 3.1, "mean_absolute_difference_in_changes_between_members_as_percent_of_their_mean_size": 23.6}, "RPBE against r²SCAN": {"on_each_member's_sign": {"agree": 3, "disagree": 0}, "on_each_pair's_order": {"agree": 3, "disagree": 0}, "mean_difference": -0.233, "mean_absolute_difference_as_percent_of_the_mean_size": 8.7, "mean_absolute_difference_in_changes_between_members_as_percent_of_their_mean_size": 19.1}}}, {"quantity": "segregation energy of the lowest state, in eV (negative where it's bound)", "methods_and_checks": [{"for": ["(211) twin boundary", "(114)[1-10] symmetric tilt boundary"], "about": "r²SCAN forms and saddles in the DFT code, from a learned potential's search, with the other methods as single points on those structures, scaled to their own lattices. They're at 0 K, with one defect in a small periodic cell. Each migration barrier counts from the lowest state in its own cell, so a boundary that binds the mover can have a higher one than the crystal and still carry more. A migration barrier leaves out the cost of forming the defect. Antisites weren't sought beside a guest, while one of the host's own defects stands for any small group that was found with that atom less or more. Too few measurements could be compared to pass or fail our migration barriers in conducting compounds. The mean error of r²SCAN was 1.56 eV for 3 loosely measured activation energies of guests in films of TiN (205% of their size, with all of ours too high). Such measurements disagree widely, and a film may have open gaps between its grains. The perfect crystal's energy, from which a segregation energy counts, is corrected to a cell of 432 sites, by a method's own change there, or else by that of r²SCAN (or RPBE, for RPBE+D4). In MoSi2 and WSi2 a defect's energy can converge slowly with the cell's size. So a weak binding's sign may differ at a lower coverage. "}, {"for": ["(112)[1-10] symmetric tilt boundary"], "about": "r²SCAN forms and saddles in the DFT code, from a learned potential's search, with the other methods as single points on those structures, scaled to their own lattices. They're at 0 K, with one defect in a small periodic cell. Each migration barrier counts from the lowest state in its own cell, so a boundary that binds the mover can have a higher one than the crystal and still carry more. A migration barrier leaves out the cost of forming the defect. Antisites weren't sought beside a guest, while one of the host's own defects stands for any small group that was found with that atom less or more. Too few measurements could be compared to pass or fail our migration barriers in conducting compounds. The mean error of r²SCAN was 1.56 eV for 3 loosely measured activation energies of guests in films of TiN (205% of their size, with all of ours too high). Such measurements disagree widely, and a film may have open gaps between its grains. In MoSi2 and WSi2 a defect's energy can converge slowly with the cell's size. So a weak binding's sign may differ at a lower coverage. For Si sites at this twin the two cells' errors mostly cancel, so the perfect crystal's usual cell is kept. "}], "members": [{"member": "(211) twin boundary", "r²SCAN": -2.48, "PBEsol": -2.45, "RPBE": -2.2}, {"member": "(112)[1-10] symmetric tilt boundary", "note": "For W in place of Si, with one Si vacancy, at the boundary: its highest hop along [1-10] moves 4 atoms at once, by 7.2 Å in all, in a cell only 9.1 Å wide, so its barrier may depend on that width.", "r²SCAN": -2.81, "PBEsol": -3.02, "RPBE": -2.67}, {"member": "(114)[1-10] symmetric tilt boundary", "r²SCAN": -3.33, "PBEsol": -3.42, "RPBE": -3.15}], "agreement": {"margin": 0.05, "all methods": {"on_each_member's_sign": {"agree": 3, "disagree": 0}, "on_each_pair's_order": {"agree": 3, "disagree": 0}}, "PBEsol against r²SCAN": {"on_each_member's_sign": {"agree": 3, "disagree": 0}, "on_each_pair's_order": {"agree": 3, "disagree": 0}, "mean_difference": -0.09, "mean_absolute_difference_as_percent_of_the_mean_size": 3.8, "mean_absolute_difference_in_changes_between_members_as_percent_of_their_mean_size": 28.2}, "RPBE against r²SCAN": {"on_each_member's_sign": {"agree": 3, "disagree": 0}, "on_each_pair's_order": {"agree": 3, "disagree": 0}, "mean_difference": 0.2, "mean_absolute_difference_as_percent_of_the_mean_size": 7.0, "mean_absolute_difference_in_changes_between_members_as_percent_of_their_mean_size": 16.5}}}, {"quantity": "migration barrier in the easiest direction less the perfect crystal's, in eV", "methods_and_checks": ["r²SCAN forms and saddles in the DFT code, from a learned potential's search, with the other methods as single points on those structures, scaled to their own lattices. They're at 0 K, with one defect in a small periodic cell. Each migration barrier counts from the lowest state in its own cell, so a boundary that binds the mover can have a higher one than the crystal and still carry more. A migration barrier leaves out the cost of forming the defect. Antisites weren't sought beside a guest, while one of the host's own defects stands for any small group that was found with that atom less or more. Too few measurements could be compared to pass or fail our migration barriers in conducting compounds. The mean error of r²SCAN was 1.56 eV for 3 loosely measured activation energies of guests in films of TiN (205% of their size, with all of ours too high). Such measurements disagree widely, and a film may have open gaps between its grains."], "members": [{"member": "(211) twin boundary", "r²SCAN": 1.98, "PBEsol": 1.93, "RPBE": 1.74}, {"member": "(112)[1-10] symmetric tilt boundary", "note": "For W in place of Si, with one Si vacancy, at the boundary: its highest hop along [1-10] moves 4 atoms at once, by 7.2 Å in all, in a cell only 9.1 Å wide, so its barrier may depend on that width.", "r²SCAN": 1.69, "PBEsol": 1.77, "RPBE": 1.62}, {"member": "(114)[1-10] symmetric tilt boundary", "r²SCAN": 1.09, "PBEsol": 0.96, "RPBE": 0.93}], "agreement": {"margin": 0.05, "all methods": {"on_each_member's_sign": {"agree": 3, "disagree": 0}, "on_each_pair's_order": {"agree": 3, "disagree": 0}}, "PBEsol against r²SCAN": {"on_each_member's_sign": {"agree": 3, "disagree": 0}, "on_each_pair's_order": {"agree": 3, "disagree": 0}, "mean_difference": -0.0333, "mean_absolute_difference_as_percent_of_the_mean_size": 5.5, "mean_absolute_difference_in_changes_between_members_as_percent_of_their_mean_size": 23.6}, "RPBE against r²SCAN": {"on_each_member's_sign": {"agree": 3, "disagree": 0}, "on_each_pair's_order": {"agree": 3, "disagree": 0}, "mean_difference": -0.157, "mean_absolute_difference_as_percent_of_the_mean_size": 9.9, "mean_absolute_difference_in_changes_between_members_as_percent_of_their_mean_size": 19.1}}}, {"quantity": "activation energy of that mover's dilute flux in the easiest direction less the perfect crystal's, in eV (with the segregation energy counted)", "methods_and_checks": [{"for": ["(112)[1-10] symmetric tilt boundary"], "about": "r²SCAN forms and saddles in the DFT code, from a learned potential's search, with the other methods as single points on those structures, scaled to their own lattices. They're at 0 K, with one defect in a small periodic cell. Each migration barrier counts from the lowest state in its own cell, so a boundary that binds the mover can have a higher one than the crystal and still carry more. A migration barrier leaves out the cost of forming the defect. Antisites weren't sought beside a guest, while one of the host's own defects stands for any small group that was found with that atom less or more. Too few measurements could be compared to pass or fail our migration barriers in conducting compounds. The mean error of r²SCAN was 1.56 eV for 3 loosely measured activation energies of guests in films of TiN (205% of their size, with all of ours too high). Such measurements disagree widely, and a film may have open gaps between its grains. In MoSi2 and WSi2 a defect's energy can converge slowly with the cell's size. So a weak binding's sign may differ at a lower coverage. For Si sites at this twin the two cells' errors mostly cancel, so the perfect crystal's usual cell is kept. "}, {"for": ["(114)[1-10] symmetric tilt boundary"], "about": "r²SCAN forms and saddles in the DFT code, from a learned potential's search, with the other methods as single points on those structures, scaled to their own lattices. They're at 0 K, with one defect in a small periodic cell. Each migration barrier counts from the lowest state in its own cell, so a boundary that binds the mover can have a higher one than the crystal and still carry more. A migration barrier leaves out the cost of forming the defect. Antisites weren't sought beside a guest, while one of the host's own defects stands for any small group that was found with that atom less or more. Too few measurements could be compared to pass or fail our migration barriers in conducting compounds. The mean error of r²SCAN was 1.56 eV for 3 loosely measured activation energies of guests in films of TiN (205% of their size, with all of ours too high). Such measurements disagree widely, and a film may have open gaps between its grains. The perfect crystal's energy, from which a segregation energy counts, is corrected to a cell of 432 sites, by a method's own change there, or else by that of r²SCAN (or RPBE, for RPBE+D4). In MoSi2 and WSi2 a defect's energy can converge slowly with the cell's size. So a weak binding's sign may differ at a lower coverage. "}], "members": [{"member": "(112)[1-10] symmetric tilt boundary", "note": "For W in place of Si, with one Si vacancy, at the boundary: its highest hop along [1-10] moves 4 atoms at once, by 7.2 Å in all, in a cell only 9.1 Å wide, so its barrier may depend on that width.", "r²SCAN": -1.12, "PBEsol": -1.25, "RPBE": -1.05}, {"member": "(114)[1-10] symmetric tilt boundary", "r²SCAN": -2.25, "PBEsol": -2.46, "RPBE": -2.22}], "agreement": {"margin": 0.05, "all methods": {"on_each_member's_sign": {"agree": 2, "disagree": 0}, "on_each_pair's_order": {"agree": 1, "disagree": 0}}, "PBEsol against r²SCAN": {"on_each_member's_sign": {"agree": 2, "disagree": 0}, "on_each_pair's_order": {"agree": 1, "disagree": 0}, "mean_difference": -0.17, "mean_absolute_difference_as_percent_of_the_mean_size": 10.1, "mean_absolute_difference_in_changes_between_members_as_percent_of_their_mean_size": 7.1}, "RPBE against r²SCAN": {"on_each_member's_sign": {"agree": 2, "disagree": 0}, "on_each_pair's_order": {"agree": 1, "disagree": 0}, "mean_difference": 0.05, "mean_absolute_difference_as_percent_of_the_mean_size": 3.0, "mean_absolute_difference_in_changes_between_members_as_percent_of_their_mean_size": 3.5}}}]}